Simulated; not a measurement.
{"reaction": "ScCl3 + Al(C2H5)3 → Sc(C2H5)Cl2 + Al(C2H5)2Cl", "what": "Exchange of ligands in the gas: Cl on Sc changes places with C2H5 on the Al of Al(C2H5)3.", "about": "One reaction of two uncharged molecules in the gas. The first is a precursor for atomic layer or chemical vapour deposition, a fragment of one or the product of its earlier exchanges, and the other a co-reactant, etchant, by-product or radical that it may meet. Such reactions run where doses overlap, and are only analogues of those on a surface. The reaction was listed by rule, so the same pair may react faster in another way, and its molecules may never have been made. Each is taken as a monomer, though some, such as BH3 and many of Al's, dimerise. Formulas show which atoms are joined, and no multiple bonds.", "method": {"program": "PySCF 2.15.1, in Gaussian basis sets with density fitting. Elements beyond Kr have scalar-relativistic core potentials, and lighter ones no relativity.", "search": "The learned potential OrbMol-v2 searched each molecule's shapes, conformers and spins. It sought the path from random guesses with the bonds half made, and by drawing the free molecules together, and followed each saddle down on both sides. Isomers of one complex are taken to interconvert freely.", "structures": "The lowest few forms of each molecule and the lowest path's saddles were relaxed in ωB97X-D3(BJ), in def2-TZVP with def2-SVP on C and H. So were that path's intermediates, and the reactants' complex and the deepest one where the potential binds them by over 34 kJ/mol, in one whole spin. That functional also gave the harmonic vibrations (by finite differences), the dipoles, the Mayer bond orders and the Hirshfeld charges, whose free atoms are spherical, spin-restricted Hartree–Fock ones.", "energies": "Single points on those structures in def2-TZVPD, with no counterpoise correction. ωB97M-V is the main method, and each molecule has the spin that is lowest in it. Open shells are unrestricted, and so is a singlet saddle, pair's complex or molecule with a partly filled d shell, where ωB97X-D3(BJ) finds that lower. Those states were tested for stability only in that functional, from which the others start. The d⁰ molecules of Cr, Ru and Os were tested too, unless a doubt says otherwise, but are taken as open shells only where all four functionals prefer that by 8 kJ/mol or more, since exact exchange favours it. Other singlet molecules are restricted and untested. r²SCAN has no exact exchange, and usually puts barriers too low. Spin–orbit coupling is left out, but for the levels of free O, OH and halogen atoms, which are from separate first-order PBE0 runs in our DFT code.", "CCSD(T)": "On restricted Hartree–Fock orbitals with a frozen core, in def2-TZVPP, plus MP2's change on going to def2-QZVPP. It isn't extrapolated to a complete basis. Transition metals' outer s and p shells, and the d shells of Ga to Br and In to I, are correlated in these valence bases with no counterpoise correction, which overbinds their saddles and complexes (by up to 26 kJ/mol, or 39%, in a few tests in MP2).", "thermal_terms": "Ideal gases at 1 bar, of rigid rotors with unscaled harmonic vibrations, each in one conformer. The entropy of modes under about 100 cm⁻¹ is damped by Grimme's formula. All the methods share these terms.", "rates": "Transition-state theory from the free reactants over each saddle, with Eckart's tunnelling. That is in series with their meeting, as hard spheres 5 Å across, and with the products' parting, by detailed balance with such a meeting (or for a single product, with its falling apart at kT/h). They're forward rates, in the limit of high pressure, with any complex in a steady state. An error of 10 kJ/mol changes one eightfold at 300 °C. The shared entropies' error can be tenfold too, and isn't in the spread."}, "known_errors": ["Against measurements on small molecules, ωB97M-V missed three of our five marks. Its reaction enthalpies are off by 7 kJ/mol on average (8%) in 27 cases with no transition metal, which passed, and by 20 (24%) in 14 with one, which missed. Its 16 rates of abstraction are off threefold on average, which passed. Its 12 other rates are off twentyfold, and their changes between like cases by 106%, which missed. The worst are its only two of transition metals: Ti(NMe2)4 with NH3 is ten million times too slow, for no known reason, and Fe(CO)4 with H2, which changes spin, 20,000 times too fast. Its 20 activation energies are off by 7 kJ/mol (42%), which missed. In that order CCSD(T), which lacks that Ti case, is off by 6%, 16%, elevenfold, eightfold and 21%. Four more cases have no calculated rate. Nearly all the rates are of silanes and germanes, and none is of Mo, W, Ru, Rh or Ir, nor of an exchange between centres, a silylation, an addition to an oxo or a transfer of O.", "In 47 random cases with a rate, most of them small, a separate search from other random starts gave one over ten times higher in 1 (2%), by 300,000 times, and over ten times lower in 2.", "DFT refines only the potential's lowest saddle for a stage, unless that fails. "], "molecules": {"ScCl3": {"spin": "singlet", "reacting_bonds": ["Sc–Cl 2.27 Å, order 1.09"], "charges_e": ["Sc +0.70"], "dipole_D": 0.01, "symmetry_number": 6}, "Al(C2H5)3": {"spin": "singlet", "reacting_bonds": ["Al–C 1.96 Å, order 1.03"], "charges_e": ["Al +0.57"], "dipole_D": 0.0, "symmetry_number": 3}, "Sc(C2H5)Cl2": {"spin": "singlet", "reacting_bonds": ["Sc–C 2.11 Å, order 1.00"], "charges_e": ["Sc +0.61"], "dipole_D": 3.09, "symmetry_number": 1}, "Al(C2H5)2Cl": {"spin": "singlet", "reacting_bonds": ["Al–Cl 2.11 Å, order 1.14"], "charges_e": ["Al +0.56"], "dipole_D": 2.16, "symmetry_number": 2}}, "reaction_enthalpy_at_298_K_kJ_mol": {"ωB97M-V": 19.7, "PW6B95-D3(BJ)": 20.4, "PBE0-D3(BJ)": 21.0, "r²SCAN-D4": 19.1, "CCSD(T)": 21.5, "range": "2.4 kJ/mol, 12% of their mean size", "signs": "agree"}, "of_which_zero_point_kJ_mol": -1.6, "reaction_entropy_at_298_K_J_mol_K": 16.3, "ωB97M-V_reaction_free_energy_at_1_bar_kJ_mol": {"100 °C": 13.6, "200 °C": 11.8, "300 °C": 9.9, "400 °C": 8.0}, "paths": [{"whole_spin": "singlet", "tries": 100, "path": "The lowest found. A lower one may exist.", "stages": [{"no_barrier": "On the potential the free reactants can fall together into an intermediate with both the old and the new bonds with no barrier. ωB97X-D3(BJ) single points at 23 places on that approach, from +3 to -194 kJ/mol over those molecules in their lowest spins, show none over 4 kJ/mol, though one between two of them wouldn't show, and that functional and basis tend to bind more than ωB97M-V does."}, {"no_barrier": "On the potential the free products can fall together into an intermediate with both the old and the new bonds with no barrier. ωB97X-D3(BJ) single points at 25 places on that approach, from +3 to -215 kJ/mol over those molecules in their lowest spins, show none over 4 kJ/mol, though one between two of them wouldn't show, and that functional and basis tend to bind more than ωB97M-V does."}], "lowest_complexes_found": [{"what": "an intermediate with both the old and the new bonds", "enthalpy_over_the_free_reactants_at_298_K_kJ_mol": {"ωB97M-V": -150.9, "PW6B95-D3(BJ)": -157.2, "PBE0-D3(BJ)": -157.4, "r²SCAN-D4": -156.0, "range": "6.5 kJ/mol, 4% of their mean size", "signs": "agree"}, "entropy_at_298_K_J_mol_K": -188.5, "parting": ["Sc–Cl 2.41 Å, order 0.69", "Al–C 2.11 Å, order 0.55"], "forming": ["Sc–C 2.28 Å, order 0.56", "Al–Cl 2.32 Å, order 0.53"], "other_bonds_between_the_two": ["Sc–C 2.57 Å, order 0.19"], "charge_on_the_first_reactants_atoms_e": -0.14}]}], "rates": {"no_saddle": "The methods enter only by the reaction's free energy, so their agreement says nothing of the rate's error.", "°C": [100, 200, 300, 400], "log10_rate_constant_cm3_per_molecule_and_s": {"ωB97M-V": [-11.5, -10.8, -10.4, -10.1], "PW6B95-D3(BJ)": [-11.6, -10.9, -10.5, -10.2], "PBE0-D3(BJ)": [-11.6, -11.0, -10.5, -10.2], "r²SCAN-D4": [-11.4, -10.8, -10.4, -10.1], "CCSD(T)": [-11.7, -11.0, -10.6, -10.3], "range": [0.3, 0.2, 0.2, 0.2]}, "ωB97M-V_log10_chance_per_collision": [-1.9, -1.3, -1.0, -0.7], "ωB97M-V_limited_at_300_°C_by": "the products' parting, so this is only a ceiling, and the need to line up can make the real rate far lower"}, "doubts": ["Some of these results are doubtful; see the notes after them."], "notes_on_the_results": {"doubts": ["At 100 °C and 1 bar a complex's free energy in ωB97M-V is 80 kJ/mol under both the free reactants' and the products'. So once collisions have cooled it the pair can be held there, and the products may come far more slowly than this rate, which counts only free reactants."]}, "run_times": ["search over shapes, conformers and spins, with the learned potential OrbMol-v2, 4 runs (4 to 22 atoms): 12 to 98 s each on 4 vCPUs (AMD EPYC).", "ωB97X-D3(BJ) relaxations and vibrations, and single points in four functionals, in PySCF, 4 runs (4 to 22 atoms): 77 to 856 s each on 8 vCPUs (AMD EPYC).", "search for a reaction's path, with the learned potential OrbMol-v2 (26 atoms): 869 s on 16 vCPUs (AMD EPYC).", "ωB97X-D3(BJ) single points along a path, in PySCF, 2 runs (26 atoms): 609 to 898 s each on 16 vCPUs (AMD EPYC, Intel Xeon).", "ωB97X-D3(BJ) relaxation of a complex, its vibrations, and single points in four functionals, in PySCF, 2 runs (26 atoms): 3,439 to 3,890 s each on 16 vCPUs (AMD EPYC, Intel Xeon).", "CCSD(T) in a triple-zeta basis, and MP2 in that and a quadruple-zeta one, in PySCF, 2 runs (4 to 10 atoms): 182 to 569 s each on 8 vCPUs (AMD EPYC).", "CCSD(T) in a triple-zeta basis, and MP2 in that and a quadruple-zeta one, in PySCF (22 atoms): 1,993 s on 32 vCPUs (AMD EPYC).", "CCSD(T) in a triple-zeta basis, and MP2 in that and a quadruple-zeta one, in PySCF (16 atoms): 795 s on 16 vCPUs (AMD EPYC)."]}